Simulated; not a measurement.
{"formula": "VMn4Co10Si5", "space_group": "R-3m", "property": "orbital make-up of the electronic states", "method": {"name": "r²SCAN, with Löwdin's projections of the states", "program": "our DFT code", "known_error": "In our tests on 61 crystals, our DFT code and VASP agreed within 0.05 eV on a centre and 1 point on a share nine times in ten, but another choice of orbitals often changes a share by 10 to 60% of itself, and typically moves a centre by 0.1 eV, or by 0.3 for an early metal's d and 0.7 for a metal's p."}, "notes": ["Our DFT code projects the states on free atoms' orbitals, made orthogonal by Löwdin's method, and our own script averages over energy, so counts and shares are approximate.", "A shell's centre is the mean energy of the middle 80% of its filled states, over all its element's atoms, and its marks are the means around their 10% and 90% points. Its count includes its share of the bonds, so a formally empty shell has one too.", "Energies are from the Fermi level, and states are counted down to −12 eV, or −17 for V 3d and Si 3p. A shell may have gaps between its marks, so its centre is a mean and needn't be a level. Weight in a distant band can pull a mark far out, and the centre too.", "Densities of states are of both spins, and are converged to about 5%, except beside narrow peaks and in dips. Those at the Fermi level are averaged over about 0.1 eV, so beside a steep edge they take in its tail.", "The rest of the states lies in shells that aren't named, such as most elements' outer s, or in no orbital, as between the atoms. Most metals' empty p shells aren't projected on, so their neighbours' counts and shares take in part of that weight.", "The remaining notes are on the crystal's structure and ground state.", "r²SCAN can give a metal moments that are too large, or that the real one lacks, and can choose the wrong order."], "structure": {"cell": {"a": 3.961, "c": 48.437}, "sites": [["V", "3a", 0, 0, 0], ["Mn", "6c", 0, 0, 0.1999], ["Mn", "6c", 0, 0, 0.4002], ["Co", "6c", 0, 0, 0.0493], ["Co", "6c", 0, 0, 0.15], ["Co", "6c", 0, 0, 0.2501], ["Co", "6c", 0, 0, 0.3494], ["Co", "6c", 0, 0, 0.45], ["Si", "3b", 0, 0, 0.5], ["Si", "6c", 0, 0, 0.1004], ["Si", "6c", 0, 0, 0.2992]], "relaxed_in": "r²SCAN", "starting_structure": "a guess, made by putting other elements into another crystal's structure, and relaxing or resizing it with learned potentials"}, "values": {"filled_shells": {"V 3d": {"electrons_per_atom": 4.0, "centre_eV": -2.96, "lower_mark_eV": -5.7, "upper_mark_eV": -0.7}, "Mn 3d": {"electrons_per_atom": 5.8, "centre_eV": -2.58, "lower_mark_eV": -5.1, "upper_mark_eV": -1.0}, "Co 3d": {"electrons_per_atom": 8.0, "centre_eV": -2.39, "lower_mark_eV": -4.6, "upper_mark_eV": -1.0}, "Si 3p": {"electrons_per_atom": 3.2, "centre_eV": -4.85, "lower_mark_eV": -6.9, "upper_mark_eV": -1.9}}, "states_at_the_fermi_level_per_eV_per_atom": 0.26, "mean_states_per_eV_per_atom_in_ranges_from_the_fermi_level": {"−1.5 to 0 eV": 1.02, "−0.3 to 0 eV": 0.27, "0 to 0.3 eV": 0.27, "0 to 1.5 eV": 0.47}, "shares_at_the_fermi_level_percent": {"Co 3d": 40, "Mn 3d": 20, "V 3d": 16, "Si 3p": 14, "the rest": 10}, "states_at_the_fermi_level_per_eV_per_atom_of_its_element": {"V 3d": 0.82, "Mn 3d": 0.26, "Co 3d": 0.2, "Si 3p": 0.14}}, "ground_state": {"method": "r²SCAN", "program": "our DFT code", "energy_above_hull_meV_per_atom": 0, "magnetic_order": "ferromagnetic"}, "notes_on_the_results": {"notes": ["Within 1.5 eV of the Fermi level the density of states, per eV and atom and averaged over about 0.1 eV, is highest (2.71) at −1.45 eV. It stays above half of that from −2.18 to −1.07 eV, which reaches beyond those 1.5 eV. Within 1.5 eV of the Fermi level it is lowest (0.25) at −0.10 eV."]}, "run_times": {"this_property": ["Our DFT code, r²SCAN single point with density of states (20 atoms, 10×10×10 k-mesh, 19×19×19 k-mesh for the density of states, spin-polarised): 2.9 min on 16 vCPUs (AMD EPYC)."]}}